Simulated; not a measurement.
{"material": "I-4 Cu₂ZnGeTe₄(001) on C2/m Ga₂O₃(100)", "family": "junctions of semiconductors and insulators", "design": {"substrate": "Ga2O3", "film": "Cu2ZnGeTe4", "fit": 1}, "method": "One abrupt interface between two stoichiometric slabs in vacuum, at 0 K, with the film strained to the substrate. Indices are on the axes of each space group's standard setting. Each crystal was relaxed beforehand in r²SCAN+rVV10 in VASP. The learned potential PET-MAD ranked its faces and endings, and with D3 chose the arrangement, and but for magnetic metals and some other magnets set the film's thinning and inner displacements and each slab's far face, which DFT holds as they are. r²SCAN+rVV10 in our DFT code (PAW, 480 eV, dipole correction) relaxed up to 6 Å on each side of the interface, and the same atoms of each slab alone, for up to three pairs of endings. The values are those of the pair with the highest work of separation less the cost of its two cuts, which is the potential's less what the bare slabs gain in DFT. Band edges are those of the unstrained bulk crystals in HSE06, plus any spin–orbit shift from r²SCAN in VASP, lined up by the atoms' potentials in each slab's middle, and followed to the interface along any field there.", "check_against_measurements": {"summary": "The valence offsets were compared with published measurements on 103 pairs, whatever face was measured, and the conduction offsets on 40, many of them derived from measured gaps. They were 0.91 and 0.93 eV off (root mean square). Half of the valence offsets were within 0.38 eV, but 19 missed by over 1 eV, and the worst by 3.9 eV. Sorted afterwards, those with a face that is said to be made neutral by a partly filled plane, or with a warning of a field, did no better than predicting no change, and those with a gap of over 6 eV were about 1.2 eV off. The work and the dipole are unchecked. About a fifth of the library was added after this comparison: most of its magnets, ordered alloys and semimetals, every crystal of over 24 atoms, and those with Pr, Nd or a noble gas.", "properties": {"valence offset": {"bar": "missed, with a mean error in a change of 0.92 eV, against a bar of 0.35 and 1.76 for predicting no change", "least_change_taken_as_resolved": "0.95 eV"}, "conduction offset": {"bar": "missed, with a mean error in a change of 0.70 eV, against a bar of 0.35 and 1.42 for predicting no change", "least_change_taken_as_resolved": "0.95 eV"}}}, "warnings": ["Spin–orbit coupling may close or invert Cu₂ZnGeTe₄'s gap, which these edges don't allow for, so they may be out by a few tenths of an eV.", "Nothing tests whether the two crystals would react, or whether this interface could be grown. Other faces, endings or oxygen contents can give very different values."], "caution": "Some of these results are doubtful; see the notes after them.", "substrate": {"formula": "Ga2O3", "space_group": "C2/m", "lattice_lengths_A": [12.235, 3.04, 5.807], "face": "(100)", "cells_in_the_ending": 1, "outer_planes_before_relaxing": "GaO₂, Ga at 1.0 Å, O₂ at 2.1 Å", "hse06_gap_eV": 4.17, "r2scan_rvv10_gap_without_spin_orbit_coupling_eV": 2.97, "spin_orbit_coupling_included": true, "bare_ionisation_energy_eV": 8.13, "bare_electron_affinity_eV": 3.97}, "film": {"formula": "Cu2ZnGeTe4", "space_group": "I-4", "lattice_lengths_A": [5.994, 5.994, 11.93], "face": "(001)", "cells_in_the_ending": 2, "outer_planes_before_relaxing": "CuGe, Te₄ at 1.5 Å, Cu₂Zn₂ at 3.0 Å", "note": "The lattice lengths are the unstrained crystal's, and the bare levels the strained film's.", "hse06_gap_eV": 0.39, "r2scan_rvv10_gap_without_spin_orbit_coupling_eV": 0.04, "spin_orbit_coupling_included": true, "bare_ionisation_energy_eV": 5.43, "bare_electron_affinity_eV": 5.04}, "fit": "2 cells of Cu₂ZnGeTe₄(001) on 4 of Ga₂O₃(100), with [110] along [021], in 70.6 Å² and 224 atoms; the film is strained by +1.4% and −3.1% in the plane and +1.1% along its normal", "values": {"valence_offset_eV": 3.19, "conduction_offset_eV": -0.59, "work_of_separation_J_per_m2": 0.49, "shortest_distance_across_A": 1.97, "interface_dipole_eV": 0.48, "alignment": "straddling (type I), with the lower conduction edge in Cu₂ZnGeTe₄ and the higher valence edge in Cu₂ZnGeTe₄"}, "standard_errors": {}, "definitions": {"valence_offset_eV": "The film's valence edge less the substrate's.", "conduction_offset_eV": "The film's conduction edge less the substrate's.", "work_of_separation_J_per_m2": "The energy to part the interface into two relaxed slabs, with the film still strained.", "shortest_distance_across_A": "The shortest distance between an atom of the substrate and one of the film.", "interface_dipole_eV": "How far joining raises the film's levels against the substrate's, from where a common vacuum level puts them."}, "search": ["the learned potential PET-MAD, with D3's dispersion, relaxed 32 placings, and has a work of separation of 0.51 J/m² for this one", "Ga₂O₃ ends, before relaxing and in one cell of its face, in GaO₂, Ga at 1.0 Å, O₂ at 2.1 Å", "Cu₂ZnGeTe₄(001) is made neutral by a partly filled outer plane, and ends, before relaxing and in 2 cells of its face, in CuGe, Te₄ at 1.5 Å, Cu₂Zn₂ at 3.0 Å"], "other_endings": [], "bonding": "shortest distance across 1.97 Å (Ge–O, the film's atom first); contacts within 1.17 times their covalent radii and 0.7 Å of both atoms' shortest: Ge–O 1.4 per nm² at 1.97 Å, Te–Ga 2.8 per nm² at 2.91–3.02 Å", "structure": {"cell_A": [[6.079, 5.807, 0.0], [-6.079, 5.807, 0.0], [0.0, 0.0, 60.48]], "symbols": "O O Ga Ga O O Ga Ga O O O O Ga Ga O O Ga Ga O O O O Ga Ga O O Ga Ga O O O O Ga Ga O O Ga Ga O O O O Ga Ga O O Ga Ga O O O O Ga Ga O O Ga Ga O O O O Ga Ga O O Ga Ga O O O O Ga Ga O O Ga Ga O O O O Ga Ga O O Ga Ga O O O O Ga Ga O O Ga Ga O O O O Ga Ga O O Ga Ga O O O O Ga Ga O O Ga Ga O O O O Ga Ga O O Ga Ga O O O O Ga Ga O O Ga Ga O O O O Ga Ga O O Ga Ga O O O O Ga Ga O O Ga Ga O O Cu Ge Te Te Te Te Cu Zn Cu Zn Te Te Te Te Cu Ge Cu Ge Te Te Te Te Cu Zn Cu Zn Te Te Te Te Cu Ge Cu Ge Te Te Te Te Cu Zn Cu Zn Te Te Te Te Cu Ge Cu Ge Te Te Te Te Cu Zn Cu Zn Te Te Te Te Cu Ge", "substrate_atoms": 160, "positions_from_the_learned_potential_A": [[-1.52, 7.03, 7.12], [4.56, 4.52, 7.14], [3.04, 5.78, 7.4], [-1.52, 8.67, 8.0], [-3.04, 8.66, 9.06], [-3.04, 5.8, 9.29], [4.56, 5.77, 10.3], [-0.0, 8.76, 11.01], [-1.52, 9.96, 11.14], [-1.52, 7.38, 11.21], [-3.04, 8.56, 13.03], [-0.0, 5.95, 13.12], [-1.52, 7.16, 13.2], [3.04, 4.34, 14.01], [-1.52, 10.11, 15.05], [-1.52, 7.29, 15.13], [-3.04, 7.25, 16.17], [4.56, 4.43, 16.98], [3.04, 5.64, 17.06], [3.04, 3.03, 17.14], [-1.52, 10.01, 18.97], [-1.52, 7.41, 19.06], [-3.04, 8.62, 19.14], [4.56, 5.8, 19.95], [3.04, 5.76, 20.99], [3.04, 2.94, 21.07], [-1.52, 8.71, 22.11], [-0.0, 5.89, 22.92], [-1.52, 7.1, 23.0], [4.56, 4.49, 23.09], [3.04, 5.66, 24.92], [-0.0, 8.89, 25.01], [-1.52, 10.08, 25.07], [-3.03, 7.27, 25.84], [-1.53, 7.25, 26.9], [4.55, 4.4, 27.03], [3.04, 4.43, 28.07], [-1.48, 7.23, 28.83], [-3.03, 8.6, 29.03], [-3.07, 6.05, 29.01], [-4.56, 7.03, 7.12], [1.52, 4.52, 7.14], [-0.0, 5.78, 7.4], [1.52, 2.87, 8.0], [-0.0, 2.85, 9.06], [-0.0, 11.61, 9.29], [1.52, 5.77, 10.3], [3.04, 2.96, 11.01], [1.52, 4.15, 11.14], [1.52, 1.57, 11.21], [0.0, 2.75, 13.03], [-3.04, 5.95, 13.12], [-4.56, 7.16, 13.2], [0.0, 4.34, 14.01], [1.52, 4.3, 15.05], [1.52, 1.48, 15.13], [0.0, 1.44, 16.17], [1.52, 4.43, 16.98], [0.0, 5.64, 17.06], [-0.0, 3.03, 17.14], [1.52, 4.21, 18.97], [1.52, 1.6, 19.06], [0.0, 2.81, 19.14], [1.52, 5.8, 19.95], [-0.0, 5.76, 20.99], [-0.0, 2.94, 21.07], [1.52, 2.9, 22.11], [-3.04, 5.89, 22.92], [-4.56, 7.1, 23.0], [1.52, 4.49, 23.09], [-0.01, 5.66, 24.92], [3.04, 3.07, 24.99], [1.52, 4.27, 25.08], [-0.0, 1.46, 25.83], [-4.56, 7.23, 26.87], [1.53, 4.36, 27.04], [0.01, 4.35, 28.09], [1.57, 1.52, 28.74], [0.03, 2.67, 28.96], [-0.04, 0.06, 29.15], [1.52, 7.03, 7.12], [-4.56, 4.52, 7.14], [-0.0, 11.58, 7.4], [1.52, 8.67, 8.0], [-0.0, 8.66, 9.06], [-0.0, 5.8, 9.29], [-4.56, 5.77, 10.3], [-3.04, 2.96, 11.01], [1.52, 9.96, 11.14], [1.52, 7.38, 11.21], [-0.0, 8.56, 13.03], [3.04, 5.95, 13.12], [1.52, 7.16, 13.2], [0.0, 10.15, 14.01], [1.52, 10.11, 15.05], [1.52, 7.29, 15.13], [-0.0, 7.25, 16.17], [-4.56, 4.43, 16.98], [0.0, 11.45, 17.06], [-0.0, 8.84, 17.14], [1.52, 10.01, 18.97], [1.52, 7.41, 19.06], [0.0, 8.62, 19.14], [-4.56, 5.8, 19.95], [-0.0, 11.56, 20.99], [-0.0, 8.75, 21.07], [1.52, 8.71, 22.11], [3.04, 5.89, 22.92], [1.52, 7.1, 23.0], [-4.56, 4.49, 23.09], [0.0, 11.47, 24.92], [-3.03, 3.08, 25.0], [1.52, 10.08, 25.07], [-0.02, 7.26, 25.84], [1.52, 7.24, 26.83], [-4.56, 4.43, 27.03], [0.0, 10.1, 28.02], [1.52, 7.27, 28.71], [0.03, 8.51, 28.96], [0.04, 5.98, 28.97], [4.56, 7.03, 7.12], [-1.52, 4.52, 7.14], [-3.04, 5.78, 7.4], [-1.52, 2.87, 8.0], [3.04, 8.66, 9.06], [3.04, 5.8, 9.29], [-1.52, 5.77, 10.3], [-0.0, 2.96, 11.01], [-1.52, 4.15, 11.14], [-1.52, 1.57, 11.21], [3.04, 8.56, 13.03], [-0.0, 0.14, 13.12], [4.56, 7.16, 13.2], [-3.04, 4.34, 14.01], [-1.52, 4.3, 15.05], [-1.52, 1.48, 15.13], [3.04, 7.25, 16.17], [-1.52, 4.43, 16.98], [-3.04, 5.64, 17.06], [-3.04, 3.03, 17.14], [-1.52, 4.21, 18.97], [-1.52, 1.6, 19.06], [3.04, 8.62, 19.14], [-1.52, 5.8, 19.95], [-3.04, 5.76, 20.99], [-3.04, 2.94, 21.07], [-1.52, 2.9, 22.11], [-0.0, 0.08, 22.92], [4.56, 7.1, 23.0], [-1.52, 4.49, 23.09], [-3.04, 5.67, 24.92], [-0.0, 3.08, 25.0], [-1.52, 4.28, 25.09], [3.06, 7.27, 25.83], [4.57, 7.22, 26.89], [-1.52, 4.38, 27.07], [-3.05, 4.41, 28.1], [-1.58, 1.55, 28.79], [3.0, 8.57, 28.95], [3.03, 6.05, 28.99], [-2.34, 2.38, 52.24], [1.11, 4.57, 53.36], [-0.86, 10.59, 53.03], [1.49, 7.25, 53.02], [-1.58, 4.56, 53.28], [1.02, 1.11, 53.04], [0.07, 8.79, 51.48], [3.32, 5.82, 51.53], [0.06, 3.09, 51.59], [-3.08, 5.95, 51.54], [-1.3, 1.6, 49.93], [1.61, 4.48, 50.03], [-1.41, 7.32, 50.04], [-4.52, 4.39, 49.95], [-5.99, 5.87, 48.46], [-2.95, 8.78, 48.46], [0.09, 5.87, 48.46], [-2.95, 2.97, 48.46], [1.62, 7.26, 46.94], [4.64, 4.5, 46.94], [-4.46, 7.26, 46.94], [-1.44, 4.5, 46.94], [3.13, 5.88, 45.43], [0.09, 8.78, 45.46], [-2.95, 5.88, 45.43], [0.09, 2.98, 45.46], [-4.41, 4.42, 43.95], [-1.47, 7.33, 43.95], [1.67, 4.42, 43.95], [-1.47, 1.53, 43.95], [-2.95, 2.97, 42.43], [0.09, 5.87, 42.43], [-2.95, 8.78, 42.43], [-5.99, 5.87, 42.43], [-1.42, 10.16, 40.91], [1.6, 7.4, 40.91], [-1.42, 4.35, 40.91], [1.6, 1.59, 40.91], [0.09, 8.79, 39.4], [3.13, 5.88, 39.42], [0.09, 2.98, 39.4], [-2.95, 5.88, 39.42], [-1.37, 1.52, 37.92], [1.57, 4.43, 37.92], [-1.37, 7.32, 37.92], [-4.51, 4.43, 37.92], [-5.99, 5.87, 36.39], [-2.95, 8.78, 36.4], [0.09, 5.87, 36.39], [-2.95, 2.97, 36.4], [1.65, 7.19, 34.93], [4.68, 4.47, 34.89], [-4.47, 7.26, 34.89], [-1.44, 4.5, 34.87], [3.14, 5.84, 33.37], [0.16, 8.71, 33.39], [-2.96, 5.92, 33.35], [0.19, 3.03, 33.31], [-4.4, 4.39, 31.92], [-1.36, 7.22, 31.9], [1.48, 4.7, 31.87], [-1.52, 1.61, 31.93], [3.6, 3.56, 31.03], [-0.64, 10.95, 30.93]], "relaxed_positions_A": [[-1.52, 7.03, 7.12], [4.56, 4.52, 7.14], [3.04, 5.78, 7.4], [-1.52, 8.67, 8.0], [-3.04, 8.66, 9.06], [-3.04, 5.8, 9.29], [4.56, 5.77, 10.3], [-0.0, 8.76, 11.01], [-1.52, 9.96, 11.14], [-1.52, 7.38, 11.21], [-3.04, 8.56, 13.03], [0.0, 5.95, 13.12], [-1.52, 7.16, 13.2], [3.04, 4.34, 14.01], [-1.52, 10.11, 15.05], [-1.52, 7.29, 15.13], [-3.04, 7.25, 16.17], [4.56, 4.43, 16.98], [3.04, 5.64, 17.06], [3.04, 3.03, 17.14], [-1.52, 10.01, 18.97], [-1.52, 7.41, 19.06], [-3.04, 8.62, 19.14], [4.56, 5.8, 19.95], [3.04, 5.76, 20.99], [3.04, 2.94, 21.07], [-1.52, 8.71, 22.11], [0.0, 5.89, 22.92], [-1.52, 7.1, 23.0], [4.56, 4.49, 23.09], [3.04, 5.66, 24.9], [-0.01, 8.88, 25.0], [-1.53, 10.08, 25.08], [-3.02, 7.27, 25.85], [-1.53, 7.25, 26.91], [4.55, 4.4, 27.01], [3.04, 4.41, 28.08], [-1.49, 7.26, 28.88], [-3.03, 8.59, 28.97], [-3.09, 6.04, 28.98], [-4.56, 7.03, 7.12], [1.52, 4.52, 7.14], [-0.0, 5.78, 7.4], [1.52, 2.87, 8.0], [-0.0, 2.85, 9.06], [-0.0, 11.61, 9.29], [1.52, 5.77, 10.3], [3.04, 2.96, 11.01], [1.52, 4.15, 11.14], [1.52, 1.57, 11.21], [0.0, 2.75, 13.03], [-3.04, 5.95, 13.12], [-4.56, 7.16, 13.2], [0.0, 4.34, 14.01], [1.52, 4.3, 15.05], [1.52, 1.48, 15.13], [0.0, 1.44, 16.17], [1.52, 4.43, 16.98], [0.0, 5.64, 17.06], [0.0, 3.03, 17.14], [1.52, 4.21, 18.97], [1.52, 1.6, 19.06], [0.0, 2.81, 19.14], [1.52, 5.8, 19.95], [0.0, 5.76, 20.99], [0.0, 2.94, 21.07], [1.52, 2.9, 22.11], [-3.04, 5.89, 22.92], [-4.56, 7.1, 23.0], [1.52, 4.49, 23.09], [-0.01, 5.66, 24.91], [3.04, 3.07, 24.98], [1.52, 4.27, 25.09], [-0.01, 1.46, 25.84], [-4.57, 7.22, 26.85], [1.52, 4.36, 27.02], [0.01, 4.35, 28.09], [1.59, 1.54, 28.72], [0.03, 2.65, 28.91], [-0.04, 0.02, 29.14], [1.52, 7.03, 7.12], [-4.56, 4.52, 7.14], [-0.0, 11.58, 7.4], [1.52, 8.67, 8.0], [-0.0, 8.66, 9.06], [-0.0, 5.8, 9.29], [-4.56, 5.77, 10.3], [-3.04, 2.96, 11.01], [1.52, 9.96, 11.14], [1.52, 7.38, 11.21], [0.0, 8.56, 13.03], [3.04, 5.95, 13.12], [1.52, 7.16, 13.2], [0.0, 10.15, 14.01], [1.52, 10.11, 15.05], [1.52, 7.29, 15.13], [0.0, 7.25, 16.17], [-4.56, 4.43, 16.98], [0.0, 11.45, 17.06], [0.0, 8.84, 17.14], [1.52, 10.01, 18.97], [1.52, 7.41, 19.06], [0.0, 8.62, 19.14], [-4.56, 5.8, 19.95], [0.0, 11.56, 20.99], [0.0, 8.75, 21.07], [1.52, 8.71, 22.11], [3.04, 5.89, 22.92], [1.52, 7.1, 23.0], [-4.56, 4.49, 23.09], [-0.0, 11.47, 24.9], [-3.03, 3.07, 24.98], [1.52, 10.07, 25.07], [-0.03, 7.26, 25.86], [1.52, 7.24, 26.82], [-4.56, 4.42, 27.0], [0.0, 10.1, 28.0], [1.51, 7.26, 28.71], [0.04, 8.52, 28.93], [0.02, 5.99, 28.92], [4.56, 7.03, 7.12], [-1.52, 4.52, 7.14], [-3.04, 5.78, 7.4], [-1.52, 2.87, 8.0], [3.04, 8.66, 9.06], [3.04, 5.8, 9.29], [-1.52, 5.77, 10.3], [-0.0, 2.96, 11.01], [-1.52, 4.15, 11.14], [-1.52, 1.57, 11.21], [3.04, 8.56, 13.03], [0.0, 0.14, 13.12], [4.56, 7.16, 13.2], [-3.04, 4.34, 14.01], [-1.52, 4.3, 15.05], [-1.52, 1.48, 15.13], [3.04, 7.25, 16.17], [-1.52, 4.43, 16.98], [-3.04, 5.64, 17.06], [-3.04, 3.03, 17.14], [-1.52, 4.21, 18.97], [-1.52, 1.6, 19.06], [3.04, 8.62, 19.14], [-1.52, 5.8, 19.95], [-3.04, 5.76, 20.99], [-3.04, 2.94, 21.07], [-1.52, 2.9, 22.11], [0.0, 0.08, 22.92], [4.56, 7.1, 23.0], [-1.52, 4.49, 23.09], [-3.03, 5.67, 24.91], [-0.01, 3.07, 24.99], [-1.52, 4.28, 25.1], [3.06, 7.27, 25.84], [4.57, 7.21, 26.9], [-1.52, 4.37, 27.05], [-3.06, 4.41, 28.09], [-1.59, 1.54, 28.82], [2.99, 8.56, 28.9], [3.03, 6.03, 28.97], [-2.37, 2.35, 52.18], [1.08, 4.54, 53.3], [-0.9, 10.56, 52.97], [1.46, 7.21, 52.96], [-1.61, 4.52, 53.22], [0.99, 1.07, 52.98], [0.04, 8.76, 51.42], [3.29, 5.78, 51.47], [0.03, 3.05, 51.53], [-3.11, 5.91, 51.48], [-1.33, 1.56, 49.87], [1.57, 4.44, 49.97], [-1.45, 7.28, 49.98], [-4.55, 4.35, 49.89], [-6.02, 5.84, 48.4], [-2.98, 8.74, 48.4], [0.06, 5.84, 48.4], [-2.98, 2.93, 48.4], [1.59, 7.22, 46.88], [4.61, 4.46, 46.88], [-4.49, 7.22, 46.88], [-1.47, 4.46, 46.88], [3.1, 5.84, 45.37], [0.06, 8.75, 45.4], [-2.98, 5.84, 45.37], [0.06, 2.94, 45.4], [-4.44, 4.38, 43.89], [-1.51, 7.29, 43.89], [1.64, 4.38, 43.89], [-1.51, 1.49, 43.89], [-2.98, 2.93, 42.37], [0.06, 5.83, 42.37], [-2.98, 8.74, 42.37], [-6.02, 5.83, 42.37], [-1.45, 10.12, 40.85], [1.57, 7.36, 40.85], [-1.45, 4.32, 40.85], [1.57, 1.56, 40.85], [0.06, 8.75, 39.34], [3.1, 5.84, 39.36], [0.06, 2.94, 39.34], [-2.98, 5.84, 39.36], [-1.4, 1.48, 37.86], [1.53, 4.39, 37.86], [-1.4, 7.29, 37.86], [-4.55, 4.39, 37.86], [-6.02, 5.84, 36.33], [-2.98, 8.74, 36.33], [0.06, 5.84, 36.33], [-2.98, 2.93, 36.33], [1.65, 7.12, 34.84], [4.65, 4.44, 34.8], [-4.5, 7.21, 34.85], [-1.48, 4.49, 34.81], [3.05, 5.73, 33.21], [0.24, 8.71, 33.32], [-2.9, 6.02, 33.28], [0.14, 2.98, 33.35], [-4.23, 4.35, 31.86], [-1.43, 7.42, 31.79], [1.25, 4.62, 31.77], [-1.51, 1.56, 31.84], [3.65, 3.98, 31.43], [-0.42, 10.96, 30.95]], "largest_force_eV_per_A": 0.063}, "notes_on_the_results": {"known_limit": "Our DFT code often warns that a k-mesh, which is shifted off Γ, lacks the crystal's symmetry. For 107 bulk crystals with that warning, the HSE06 gaps were within 0.1 eV of VASP's. Its effect on the slabs is untested. ", "warnings": ["The slab of Cu₂ZnGeTe₄ carries a field, by which its levels are put 0.13 eV higher at the interface than in its middle. The values are less sure for that.", "Alone, the slab of Cu₂ZnGeTe₄ has states deep in its gap, as a face that isn't fully reconstructed does. Its bare levels, the dipole and the work may therefore be far from a real surface's.", "The joined cell has next to no gap in r²SCAN, so the offsets depend on how the states there are filled.", "The joined cell has rearranged, moving an atom of Cu in Cu₂ZnGeTe₄ by 1.6 Å, and another search could end elsewhere.", "Alone, the slab of Cu₂ZnGeTe₄ has rearranged, moving an atom of Cu by 1.9 Å. Its bare levels are that slab's, and the work is measured against it."]}, "run_times": ["structure search with the learned potential PET-MAD and D3 (224 atoms): 723 s on 16 vCPUs (AMD EPYC).", "r²SCAN+rVV10 potentials and edges of a bulk crystal in our DFT code, 2 runs (8 to 10 atoms): 6 to 10 s each on 16 vCPUs (AMD EPYC).", "HSE06 band edges of a bulk crystal in our DFT code, 2 runs (8 to 10 atoms): 10 to 16 s each on 16 vCPUs (AMD EPYC).", "r²SCAN+rVV10 relaxation of a slab in our DFT code, 3 runs (64 to 224 atoms): 72 to 1,158 s each on 16 vCPUs (AMD EPYC).", "r²SCAN+rVV10 single point of a slab in our DFT code (224 atoms): 592 s on 60 vCPUs (AMD EPYC).", "r²SCAN+rVV10 single point of a slab in our DFT code, 2 runs (64 to 160 atoms): 107 to 169 s each on 16 vCPUs (AMD EPYC, Intel Xeon)."]}